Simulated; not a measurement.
{"formula": "ZnGaCr4Se8", "space_group": "F-43m", "property": "magnetic ground state among collinear orders", "method": {"name": "r²SCAN", "program": "dft", "known_error": "On metals of V to Ni other than oxides and halides in our tests, it told rightly whether a magnet has a net moment or is an antiferromagnet in 82 of 96, made strong magnets' net moments 14% too large on average, and gave moments to 13 of 22 that have no magnetic order. Its competing phases and elements may have used any of our builds. Put on one zero, their energies agreed within 0.13 meV per atom in nine of ten, but about one magnetic run in fifty ended in another state."}, "notes": ["The moments are spins alone, and a site's is that within a sphere whose radius is about 0.4 of its atom's shortest bond.", "A label such as Se1 counts that element's sites, in the structure's order.", "The polarisation is averaged over about 0.1 eV.", "Moments that are too large can reverse the polarisation's sign, as they do in iron.", "In our tests r²SCAN made most magnetic metals' net moments too large, a few by over half. A weak moment can be several times too large, and even a large one may not be real.", "Without a U, r²SCAN can turn an insulating sulfide or selenide with moments into a metal, as r²SCAN did GaV₄S₈ in our tests, though most such metals had no gap in HSE06 either."], "caution": "Some of these results are doubtful; see the notes after them.", "structure": {"cell": {"a": 10.603}, "sites": [["Zn", "4a", 0, 0, 0], ["Ga", "4c", 0.25, 0.25, 0.25], ["Cr", "16e", 0.6268, 0.6268, 0.6268], ["Se", "16e", 0.3846, 0.3846, 0.3846], ["Se", "16e", 0.8659, 0.8659, 0.8659]], "relaxed_in": "r²SCAN", "starting_structure": "a guess, made by putting other elements into another crystal's structure, and relaxing or resizing it with learned potentials"}, "values": {"magnetic_order": "ferromagnetic", "kind_of_order_is_decided_in_this_method": true, "net_moment_μB_per_formula_unit": 12.74, "magnetisation_T": 0.5, "site_moments_μB": {"Ga": 0.05, "Cr": 3.07, "Se1": -0.08, "Se2": -0.1}, "spin_polarisation_at_fermi_level_percent": 87, "list_of_orders": [{"order": "parallel spins", "energy_meV_per_magnetic_atom": 0}, {"order": "spins opposed in half of the Cr–Cr pairs at 3.69 Å, none at 3.80 Å and half at 6.49 Å", "energy_meV_per_magnetic_atom": 25}, {"order": "spins opposed in 2/3 of the Cr–Cr pairs at 3.69 Å, none at 3.80 Å and 2/3 at 6.49 Å", "energy_meV_per_magnetic_atom": 27}, {"order": "spins opposed in none of the Cr–Cr pairs at 3.69 Å, 2/3 at 3.80 Å and 2/3 at 6.49 Å", "energy_meV_per_magnetic_atom": 49}]}, "ground_state": {"method": "r²SCAN", "program": "dft", "energy_above_hull_meV_per_atom": 18}, "notes_on_the_results": {"notes": ["By their coarse meshes of k-points, the list's energies can be several meV off.", "This is the lowest state found from six collinear starts. The list's distances and energies, per Cr, are from rougher runs with fewer k-points, on the structure relaxed from parallel spins. With the two compared states relaxed and with the full k-points, the best other state lies 21 meV per Cr higher. The list leaves out further states, from +61 up."]}}